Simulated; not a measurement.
{"film": "amorphous In–Ga–Zn oxide (In:Ga:Zn = 1:1:4)", "defect": "an added O₂ molecule", "series": "O₂ molecules in amorphous In–Ga–Zn oxide (In:Ga:Zn = 1:1:4), from site to site", "method": "Plane-wave PAW DFT in our DFT code, at the one k-point (¼, ¼, ¼) and at the film's own fixed lattice. r²SCAN found the structures, with the middle of a smooth cutoff at 330 eV in the searches and then at 540 eV. HSE06, DD-PBE0 and HISS are single points at those structures, at 510 eV. DD-PBE0 has 1/ε∞ = 0.272 of exact exchange, by the film's calculated ε∞, and HISS is a double range-separated hybrid. An even number of electrons was relaxed without spin, and then tested for a lower magnetic state in r²SCAN, but not in the hybrids. \"HSE06, relaxed\" is no single point, but has each structure converged again in HSE06. At each charge DFT relaxed starting structures about the site. Where a first round of those gave a form of the wanted sort, with an even number of electrons, a learned potential proposed more. The lowest form of that sort was taken, which needn't be the lowest in the cell. Where hops were searched, it then settled, step by step, into any lower minimum that it reaches with its charge kept, either over less than 0.2 eV or, if that minimum is no hop away, by a way no higher than its lowest hop. The film wasn't annealed about it. The two added O stay bonded: as a molecule at 0, a superoxide at −1 and a peroxide at −2. Unlike other even forms, the molecule was relaxed with spin, as a triplet, and has to keep at least 1.4 of its spin of 2 on its own atoms. Two separate added O may lie lower, and so may the charge −4, as two oxide ions. The first starts lay within about 3.5 Å of the chosen O, and were followed wherever they relaxed to. No dispersion correction was added, which would lower a molecule's energy in the film. Its turning and rattling are treated as harmonic vibrations, which is crude in a wide void. A hop moves the defect by over 1.5 Å, or changes which anions are bonded to each other. It keeps its charge all the way, and in r²SCAN has a barrier back of at least 0.15 eV. Ways on which the charge leaves for a band weren't aimed at, and don't count. A hop may only cross the void that it's in, and leaving that can take several times as much, so the lowest doesn't show how mobile it is. It starts beside its cell's widest void, so the barriers to leaving that are probably higher than those between narrower places. Only the triplet's moves to other voids were aimed at, and at most sites only to those in which the molecule has at least 1.6 of its spin. That shuts out narrow voids, and any where it shares its spin with the film's O. A way counts if it keeps 1.4 at every minimum, though it may have less at a saddle. Splitting, or bonding to the film's O as a singlet, may be easier. A hop's barrier is r²SCAN's highest saddle over the start, with no zero-point energy or correction for images. Where it has several, those within 0.1 eV of that one were tested too, and some lower ones, as where its prefactor is large. Its rate adds the waiting time over any of them that lengthens the wait by a quarter or more in some method. An untested one may still be the slowest. A rate is along that one way, and counts no time in any minimum but the start. A hop's end may fall further. A single hop may be undone, so these aren't the activation energies of diffusion. Climbing-image nudged elastic bands (NEBs) ran towards the likeliest neighbouring minima. A saddle was sought at each hump, and any that converged was relaxed down both sides, until saddles, or NEBs with no hump, joined the two ends, or a few rounds had run. The lowest hops found are given, with each sort of end in turn. Rates are from harmonic transition-state theory with quantum modes and no thermal expansion, times Skodje and Truhlar's tunnelling factor for a parabolic barrier. A prefactor is one saddle's rate divided by exp(−barrier/kT), so it includes the zero-point energy, which the barrier leaves out. Every method's rate has r²SCAN's prefactor, in which any other mode within 15 cm⁻¹ of zero counts as 15. The modes are the whole cell's, at the lower cutoff. Structures and charges are r²SCAN's. A way that was still unjoined after a few rounds of NEBs was dropped, unless those put it under every joined hop, in which case more were run. In, Ga and Zn count as bonded to O, F or N within 2.65, 2.35 and 2.5 Å, and to Cl within 0.35 more. Two anions are bonded within 2.1 Å, or 2.3 with Cl. A metal's count of O leaves out an added O₂. Its bond to O is broken or made if it passes that length by 0.15 Å on both sides.", "film's_making": "The film is modelled by 6 cubic, periodic and stoichiometric cells of 156 atoms, with no surface and no hydrogen of their own. A learned potential cooled each from a melt, at 10 K/ps from 1,900 to 700 K, at no pressure. 2 more of this film's cells were dropped for beginning to crystallise. r²SCAN relaxed the cells to zero pressure, though a cube keeps a shear stress of about 1 GPa, and aged them: it put a vacancy (neutral, and +2) or a proton at each O, or a hydride beside each metal atom, relaxed, undid that and relaxed again, and kept any form that was over 0.04 eV lower with no O–O or metal–metal bond. A wider search can still find lower ones. A sputtered or ALD film isn't made so, and its structure may differ.", "known_errors": "At 14 sites of seven such defects in two compositions, r²SCAN's search was repeated with about twice the starts and paths. Two, of F and Cl in an O's place, found lower starts and hadn't ended. Of the others' 14 lowest barriers, eight stayed within 0.05 eV, and six fell, by 3 to 23%, so a lower hop is often missed. Converged again in cells four times as large, in r²SCAN at the lower cutoff, 13 barriers moved by 0.06 eV (root mean square; 4% of their mean), and one of them by about 20%. Another, which moves 26 atoms, didn't converge there. At the same structures, 94 r²SCAN barriers, none of them O₂'s, differed in VASP by 0.05 eV (root mean square; 4% of their mean), and the oxide ion's by 9%. Against the RPA at the same structures, 131 barriers of F, Cl, N₂ and the oxide ion differed by 8% in r²SCAN, 4% in HSE06, 5% in DD-PBE0 and 14% in HISS (root mean squares, over their mean of 1.3 eV). These defects' prefactors weren't tested, and nor was the harmonic approximation.", "lab_check": "We know of no measured barrier or rate that is surely this defect's, so these values are unchecked.", "cell": {"atoms": "In12 Ga12 Zn48 O84", "side_Å": 12.43, "film's_density_g/cm³": 5.7}, "site": "cell 2, site 75, an O that was chosen beside its cell's widest void, though its defect then led to a lower form of the cell", "charges": [{"charge": "0", "start": {"it_is": "a triplet O₂ molecule", "bonds": ["O–O at 1.230 Å"], "its_anions": [{"atom": "O", "its_metals_(and_how_many_O_each_has)": "none", "Bader_charge_e": -0.18, "spin": 0.77}, {"atom": "O", "its_metals_(and_how_many_O_each_has)": "Zn at 2.38 Å (4 O)", "Bader_charge_e": -0.09, "spin": 0.87}]}, "other_charges'_lowest_forms,_with_electrons_at_the_conduction_edge": {"−1": {"away_Å": 0.4, "over_this_start,_with_that_move_but_no_barrier_eV": {"r²SCAN": -0.7, "HSE06": -0.92, "DD-PBE0": -1.32, "HISS": -1.39, "HSE06, relaxed": -0.95}}, "−2": {"away_Å": 0.4, "over_this_start,_with_that_move_but_no_barrier_eV": {"r²SCAN": -1.05, "HSE06": -1.58, "DD-PBE0": -2.37, "HISS": -2.51, "HSE06, relaxed": -1.57}}}, "search": "12 relaxations at neighbouring places, 3 NEBs and 5 saddles, some of which may be the same", "hops": "None with a converged saddle, and its charge and spin kept all the way, was found within about 3.5 eV, which doesn't show that there is none.", "notes": ["r²SCAN's search found a way at about 1.14 eV on which its charge or spin doesn't stay in place, and which isn't counted.", "In r²SCAN, HSE06, DD-PBE0, HISS and relaxed HSE06, another charge's lowest form lies under this one, so it may sooner change its charge in a film that has free electrons. Doing so in place may take more."]}], "note_on_the_runs": "A run of rough relaxations has up to four, with the time of all and the steps of the longest.", "run_times": ["rough r²SCAN relaxations of a search, in our DFT code, 3 runs (158 atoms): 695 to 1,216 s each on 8 vCPUs (AMD EPYC, Intel Xeon).", "rough r²SCAN bands, with their saddles and descents, in our DFT code, 3 runs (158 atoms): 1,561 to 20,178 s each on 8 vCPUs (AMD EPYC, Intel Xeon)."]}